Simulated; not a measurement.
{"material": "Pnma SrCaSi(101) on I-42m Zr₃GeO₈(101)", "family": "junctions of semiconductors and insulators", "design": {"substrate": "Zr3GeO8", "film": "SrCaSi", "fit": 1}, "method": "One abrupt interface between two stoichiometric slabs in vacuum, at 0 K, with the film strained to the substrate. Indices are on the axes of each space group's standard setting. Each crystal was relaxed beforehand in r²SCAN+rVV10 in VASP. The learned potential PET-MAD ranked its faces and endings, and with D3 chose the arrangement, and but for magnetic metals and some other magnets set the film's thinning and inner displacements and each slab's far face, which DFT holds as they are. r²SCAN+rVV10 in our DFT code (PAW, 480 eV, dipole correction) relaxed up to 6 Å on each side of the interface, and the same atoms of each slab alone, for up to three pairs of endings. The values are those of the pair with the highest work of separation less the cost of its two cuts, which is the potential's less what the bare slabs gain in DFT. Band edges are those of the unstrained bulk crystals in HSE06, plus any spin–orbit shift from r²SCAN in VASP, lined up by the atoms' potentials in each slab's middle, and followed to the interface along any field there.", "check_against_measurements": {"summary": "The valence offsets were compared with published measurements on 103 pairs, whatever face was measured, and the conduction offsets on 40, many of them derived from measured gaps. They were 0.91 and 0.93 eV off (root mean square). Half of the valence offsets were within 0.38 eV, but 19 missed by over 1 eV, and the worst by 3.9 eV. Sorted afterwards, those with a face that is said to be made neutral by a partly filled plane, or with a warning of a field, did no better than predicting no change, and those with a gap of over 6 eV were about 1.2 eV off. The work and the dipole are unchecked. About a fifth of the library was added after this comparison: most of its magnets, ordered alloys and semimetals, every crystal of over 24 atoms, and those with Pr, Nd or a noble gas.", "properties": {"valence offset": {"bar": "missed, with a mean error in a change of 0.92 eV, against a bar of 0.35 and 1.76 for predicting no change", "least_change_taken_as_resolved": "0.95 eV"}, "conduction offset": {"bar": "missed, with a mean error in a change of 0.70 eV, against a bar of 0.35 and 1.42 for predicting no change", "least_change_taken_as_resolved": "0.95 eV"}}}, "known_limit": "Our DFT code often warns that a k-mesh, which is shifted off Γ, lacks the crystal's symmetry. For 107 bulk crystals with that warning, the HSE06 gaps were within 0.1 eV of VASP's. Its effect on the slabs is untested.", "warnings": ["Nothing tests how far the two crystals would react in time, or whether this interface could be grown. Other faces, endings or oxygen contents can give very different values."], "substrate": {"formula": "Zr3GeO8", "space_group": "I-42m", "lattice_lengths_A": [5.009, 5.009, 10.454], "face": "(101)", "cells_in_the_ending": 1, "outer_planes_before_relaxing": "ZrO, O₂ at 0.8 Å, Ge at 1.4 Å, O₂ at 2.0 Å", "on_the_relaxed_bare_face": "each element's outermost atom lies at a depth of 0.0 Å for O, 0.6 Å for Zr and 1.2 Å for Ge", "hse06_gap_eV": 5.72, "r2scan_rvv10_gap_without_spin_orbit_coupling_eV": 4.58, "spin_orbit_coupling_included": true, "bare_ionisation_energy_eV": 7.28, "bare_electron_affinity_eV": 1.57}, "film": {"formula": "SrCaSi", "space_group": "Pnma", "lattice_lengths_A": [8.066, 4.911, 9.105], "face": "(101)", "cells_in_the_ending": 1, "outer_planes_before_relaxing": "Sr₂Si, Ca at 0.7 Å, Si at 1.3 Å, Ca at 1.6 Å", "on_the_relaxed_bare_face": "each element's outermost atom lies at a depth of 0.0 Å for Sr, 0.6 Å for Si and 0.9 Å for Ca", "note": "The lattice lengths are the unstrained crystal's, and the bare levels the strained film's.", "hse06_gap_eV": 0.84, "r2scan_rvv10_gap_without_spin_orbit_coupling_eV": 0.67, "spin_orbit_coupling_included": true, "bare_ionisation_energy_eV": 3.05, "bare_electron_affinity_eV": 2.21}, "fit": "1 cell of SrCaSi(101) on 2 of Zr₃GeO₈(101), with [010] along [010], in 58.1 Å² and 144 atoms; the film is strained by +2.0% and −4.7% in the plane and +0.6% along its normal", "values": {"valence_offset_eV": 3.8, "conduction_offset_eV": -1.07, "work_of_separation_J_per_m2": 2.2, "shortest_distance_across_A": 2.27, "interface_dipole_eV": -0.43, "alignment": "straddling (type I), with the lower conduction edge in SrCaSi and the higher valence edge in SrCaSi"}, "standard_errors": {"work_of_separation_J_per_m2": 0.02, "valence_offset_eV": 0.17, "conduction_offset_eV": 0.17, "interface_dipole_eV": 0.25, "shortest_distance_across_A": 0.02}, "definitions": {"valence_offset_eV": "The film's valence edge less the substrate's.", "conduction_offset_eV": "The film's conduction edge less the substrate's.", "work_of_separation_J_per_m2": "The energy to part the interface into two relaxed slabs, with the film still strained.", "shortest_distance_across_A": "The shortest distance between an atom of the substrate and one of the film.", "interface_dipole_eV": "How far joining raises the film's levels against the substrate's, from where a common vacuum level puts them.", "standard_errors": "Rough allowances for tied endings, a field in a slab, charge in r²SCAN's bands or a semimetal's gap on the k-mesh. They aren't statistical, and leave out the method's own error."}, "search": ["the learned potential PET-MAD, with D3's dispersion, relaxed 48 placings of 3 pairs of endings, and has a work of separation of 2.52 J/m² for this one", "Zr₃GeO₈ ends, before relaxing and in one cell of its face, in ZrO, O₂ at 0.8 Å, Ge at 1.4 Å, O₂ at 2.0 Å", "SrCaSi ends, before relaxing and in one cell of its face, in Sr₂Si, Ca at 0.7 Å, Si at 1.3 Å, Ca at 1.6 Å"], "other_endings": ["in the same DFT with Zr₃GeO₈ ending in ZrO, O at 0.3 Å, ZrO at 1.2 Å, O₂ at 1.8 Å, which ranks 0.04 J/m² behind: valence offset +3.46 eV, conduction offset −1.41 eV, dipole −0.94 eV and work of separation 2.16 J/m², with a bare ionisation energy of 7.44 eV for Zr₃GeO₈ and Ca–O nearest across (its joined cell's furthest atom, of O, moved 0.69 Å)", "in the same DFT with Zr₃GeO₈ ending in O, ZrO at 0.6 Å, ZrO at 1.5 Å, O at 1.8 Å (the cut goes through a plane of O₂, and leaves it partly filled, with O), which ranks 0.42 J/m² behind: valence offset +3.64 eV, conduction offset −1.24 eV, dipole −0.72 eV and work of separation 1.96 J/m², with a bare ionisation energy of 7.40 eV for Zr₃GeO₈ and Si–O nearest across (its joined cell's furthest atom, of O, moved 0.39 Å; less sure, for a field in a slab)", "another pair of endings ties with the first, in this ranking or in the potential's alone, so its values could have come first"], "bonding": "shortest distance across 2.27 Å (Ca–O, the film's atom first); contacts within 1.17 times their covalent radii and 0.7 Å of both atoms' shortest: Ca–O 1.7 per nm² at 2.27 Å, Sr–O 10.3 per nm² at 2.34–2.62 Å, Si–Zr 3.4 per nm² at 2.83–2.89 Å", "structure": {"cell_A": [[5.009, 0.0, 0.0], [0.0, 11.592, 0.0], [0.0, 0.0, 56.0]], "symbols": "O Zr O O Zr O O Ge O O Zr O O Zr O O Zr O O Ge O O Zr O O Zr O O Zr O O Ge O O Zr O O Zr O O Zr O O Ge O O Zr O O Zr O O Zr O O Ge O O Zr O O Zr O O Zr O O Ge O O Zr O O Zr O O Zr O O Ge O O Zr O O Zr O O Zr O O Ge O O Zr O Sr Si Sr Ca Si Ca Ca Si Ca Sr Si Sr Sr Si Sr Ca Si Ca Ca Si Ca Sr Si Sr Sr Si Sr Ca Si Ca Ca Si Ca Sr Si Sr Sr Si Sr Ca Si Ca Ca Si Ca Sr Si Sr", "substrate_atoms": 96, "positions_from_the_learned_potential_A": [[1.46, 1.52, 7.29], [0.29, 3.01, 7.96], [0.95, 4.84, 7.63], [3.69, 4.41, 8.63], [2.46, 0.46, 8.66], [4.07, 1.76, 9.12], [1.43, 2.84, 9.59], [2.61, 4.14, 9.98], [1.48, 5.36, 10.54], [1.53, 0.38, 10.55], [5.0, 1.65, 11.06], [3.62, 3.61, 11.32], [0.96, 3.16, 12.09], [0.01, 5.1, 12.22], [3.49, 1.23, 12.37], [1.07, 0.77, 13.1], [2.5, 2.74, 13.34], [4.02, 4.03, 13.81], [1.44, 4.87, 13.91], [0.0, 0.39, 14.46], [3.94, 1.69, 15.02], [1.52, 2.54, 15.12], [0.0, 3.82, 15.59], [1.07, 0.0, 15.83], [0.99, 5.34, 16.55], [2.5, 1.47, 16.72], [3.49, 3.39, 16.89], [1.07, 2.93, 17.61], [2.5, 4.91, 17.85], [1.52, 0.39, 18.33], [3.94, 1.24, 18.42], [0.0, 2.55, 18.98], [3.98, 3.86, 19.6], [1.55, 4.72, 19.71], [2.51, 0.22, 20.06], [1.08, 2.13, 20.35], [3.5, 1.73, 21.17], [2.52, 3.65, 21.27], [3.57, 5.52, 21.49], [1.13, 5.09, 22.24], [0.05, 1.2, 22.35], [1.45, 2.58, 22.81], [3.79, 3.57, 23.25], [0.14, 4.66, 23.64], [1.72, 0.3, 24.14], [4.27, 1.22, 24.24], [2.58, 2.22, 24.5], [1.16, 4.02, 24.98], [3.97, 7.32, 7.29], [2.79, 8.81, 7.96], [3.45, 10.64, 7.63], [1.18, 10.21, 8.63], [4.97, 6.25, 8.66], [1.57, 7.55, 9.12], [3.94, 8.64, 9.59], [0.1, 9.93, 9.98], [3.98, 11.16, 10.54], [4.03, 6.18, 10.55], [2.49, 7.44, 11.06], [1.12, 9.4, 11.32], [3.47, 8.96, 12.09], [2.52, 10.9, 12.22], [0.98, 7.02, 12.37], [3.57, 6.56, 13.1], [0.0, 8.54, 13.34], [1.52, 9.82, 13.81], [3.94, 10.67, 13.91], [2.5, 6.18, 14.46], [1.44, 7.49, 15.02], [4.02, 8.34, 15.12], [2.5, 9.62, 15.59], [3.57, 5.8, 15.83], [3.49, 11.14, 16.55], [0.0, 7.26, 16.72], [0.99, 9.19, 16.89], [3.57, 8.73, 17.61], [0.0, 10.7, 17.85], [4.02, 6.19, 18.33], [1.44, 7.04, 18.42], [2.5, 8.35, 18.98], [1.47, 9.67, 19.58], [4.05, 10.53, 19.7], [5.0, 5.98, 20.07], [3.57, 7.94, 20.35], [0.98, 7.51, 21.09], [0.02, 9.42, 21.22], [1.12, 11.3, 21.48], [3.73, 10.88, 22.25], [2.49, 7.01, 22.31], [3.99, 8.3, 22.8], [1.33, 9.28, 23.11], [2.58, 10.48, 23.51], [4.3, 6.04, 24.39], [1.7, 6.91, 24.16], [0.08, 8.01, 24.48], [3.59, 9.85, 24.89], [2.79, 0.02, 48.71], [0.28, 2.18, 48.19], [0.27, 5.2, 48.15], [2.78, 7.97, 47.81], [0.27, 9.33, 47.39], [2.78, 2.92, 46.84], [0.28, 0.34, 45.96], [2.78, 5.74, 45.78], [0.28, 7.27, 45.18], [2.78, 9.64, 44.6], [2.78, 1.15, 44.34], [0.28, 3.6, 44.43], [2.78, 6.22, 42.48], [0.28, 8.7, 42.46], [0.28, 0.25, 42.25], [2.78, 2.65, 41.77], [0.28, 4.19, 41.23], [2.78, 9.46, 40.85], [0.28, 6.89, 39.98], [2.78, 0.57, 39.59], [0.28, 2.1, 39.05], [2.78, 4.5, 38.57], [2.78, 7.65, 38.37], [0.28, 10.13, 38.34], [2.78, 1.12, 36.41], [0.28, 3.6, 36.38], [0.28, 6.75, 36.17], [2.78, 9.15, 35.69], [0.28, 10.68, 35.16], [2.78, 4.36, 34.77], [0.28, 1.79, 33.9], [2.78, 7.06, 33.52], [0.28, 8.59, 32.97], [2.78, 11.0, 32.5], [2.78, 2.55, 32.29], [0.28, 5.03, 32.27], [2.79, 7.58, 30.38], [0.28, 10.11, 30.34], [0.28, 1.67, 30.19], [2.77, 4.05, 29.56], [0.27, 5.53, 29.05], [2.78, 10.94, 28.82], [0.29, 8.28, 27.99], [2.73, 1.94, 27.33], [0.26, 3.41, 26.96], [2.6, 5.83, 26.12], [2.85, 9.03, 26.38], [0.14, 11.47, 26.04]], "relaxed_positions_A": [[1.46, 1.52, 7.29], [0.29, 3.01, 7.96], [0.95, 4.84, 7.63], [3.69, 4.41, 8.63], [2.46, 0.46, 8.66], [4.07, 1.76, 9.12], [1.43, 2.84, 9.59], [2.61, 4.14, 9.98], [1.48, 5.36, 10.54], [1.53, 0.38, 10.55], [5.0, 1.65, 11.06], [3.62, 3.61, 11.32], [0.96, 3.16, 12.09], [0.01, 5.1, 12.22], [3.49, 1.23, 12.37], [1.07, 0.77, 13.1], [2.5, 2.74, 13.34], [4.02, 4.03, 13.81], [1.44, 4.87, 13.91], [0.0, 0.39, 14.46], [3.94, 1.69, 15.02], [1.52, 2.54, 15.12], [0.0, 3.82, 15.59], [1.07, 0.0, 15.83], [0.99, 5.34, 16.55], [2.5, 1.47, 16.72], [3.49, 3.39, 16.89], [1.07, 2.93, 17.61], [2.5, 4.91, 17.85], [1.52, 0.39, 18.33], [3.94, 1.24, 18.42], [0.0, 2.55, 18.98], [3.94, 3.85, 19.56], [1.52, 4.71, 19.65], [2.52, 0.22, 20.11], [1.09, 2.13, 20.32], [3.49, 1.76, 21.18], [2.46, 3.67, 21.29], [3.47, 5.56, 21.43], [0.97, 5.06, 22.15], [0.02, 1.17, 22.36], [1.39, 2.56, 22.79], [3.65, 3.68, 23.26], [0.03, 4.77, 23.64], [1.72, 0.25, 24.09], [4.24, 1.31, 24.24], [2.49, 2.22, 24.48], [1.0, 4.03, 24.95], [3.97, 7.32, 7.29], [2.79, 8.81, 7.96], [3.45, 10.64, 7.63], [1.18, 10.21, 8.63], [4.97, 6.25, 8.66], [1.57, 7.55, 9.12], [3.94, 8.64, 9.59], [0.1, 9.93, 9.98], [3.98, 11.16, 10.54], [4.03, 6.18, 10.55], [2.49, 7.44, 11.06], [1.12, 9.4, 11.32], [3.47, 8.96, 12.09], [2.52, 10.9, 12.22], [0.98, 7.02, 12.37], [3.57, 6.56, 13.1], [0.0, 8.54, 13.34], [1.52, 9.82, 13.81], [3.94, 10.67, 13.91], [2.5, 6.18, 14.46], [1.44, 7.49, 15.02], [4.02, 8.34, 15.12], [2.5, 9.62, 15.59], [3.57, 5.8, 15.83], [3.49, 11.14, 16.55], [0.0, 7.26, 16.72], [0.99, 9.19, 16.89], [3.57, 8.73, 17.61], [0.0, 10.7, 17.85], [4.02, 6.19, 18.33], [1.44, 7.04, 18.42], [2.5, 8.35, 18.98], [1.46, 9.66, 19.53], [4.04, 10.53, 19.64], [4.99, 5.99, 20.12], [3.62, 7.96, 20.29], [1.04, 7.51, 21.03], [0.02, 9.42, 21.21], [1.05, 11.31, 21.42], [3.62, 10.89, 22.11], [2.5, 7.08, 22.36], [4.1, 8.26, 22.72], [1.49, 9.21, 23.03], [2.68, 10.44, 23.56], [4.18, 6.15, 24.4], [1.58, 6.8, 24.07], [0.12, 8.14, 24.53], [4.0, 9.98, 24.61], [2.23, -0.02, 48.77], [-0.28, 2.14, 48.26], [-0.29, 5.16, 48.22], [2.22, 7.93, 47.88], [-0.28, 9.3, 47.46], [2.23, 2.89, 46.9], [-0.28, 0.3, 46.03], [2.22, 5.7, 45.85], [-0.28, 7.23, 45.25], [2.22, 9.6, 44.67], [2.22, 1.12, 44.41], [-0.28, 3.56, 44.5], [2.22, 6.18, 42.55], [-0.28, 8.66, 42.53], [-0.28, 0.21, 42.32], [2.22, 2.62, 41.84], [-0.28, 4.15, 41.3], [2.22, 9.42, 40.92], [-0.28, 6.85, 40.04], [2.22, 0.53, 39.66], [-0.28, 2.06, 39.12], [2.22, 4.47, 38.64], [2.22, 7.61, 38.43], [-0.28, 10.09, 38.41], [2.22, 1.08, 36.47], [-0.28, 3.56, 36.45], [-0.28, 6.71, 36.24], [2.22, 9.11, 35.76], [-0.28, 10.64, 35.23], [2.22, 4.32, 34.84], [-0.28, 1.75, 33.97], [2.22, 7.02, 33.58], [-0.28, 8.55, 33.04], [2.22, 10.96, 32.57], [2.22, 2.52, 32.36], [-0.28, 4.99, 32.34], [2.15, 7.55, 30.38], [-0.28, 10.08, 30.44], [-0.27, 1.64, 30.23], [2.3, 3.99, 29.61], [-0.22, 5.41, 29.17], [2.26, 10.86, 28.82], [-0.43, 8.15, 28.08], [2.51, 1.93, 27.3], [0.04, 3.42, 26.92], [2.42, 5.83, 26.11], [1.96, 8.81, 26.65], [0.04, 11.48, 26.07]], "largest_force_eV_per_A": 0.054}, "run_times": ["structure search with the learned potential PET-MAD and D3 (144 atoms): 593 s on 16 vCPUs (AMD EPYC).", "r²SCAN+rVV10 potentials and edges of a bulk crystal in our DFT code, 2 runs (12 atoms): 6 to 9 s each on 16 vCPUs (AMD EPYC, Intel Xeon).", "HSE06 band edges of a bulk crystal in our DFT code, 2 runs (12 atoms): 9 to 13 s each on 16 vCPUs (AMD EPYC).", "r²SCAN+rVV10 relaxation of a slab in our DFT code, 7 runs (48 to 144 atoms): 73 to 2,019 s each on 16 vCPUs (AMD EPYC, Intel Xeon).", "r²SCAN+rVV10 single point of a slab in our DFT code, 7 runs (48 to 144 atoms): 20 to 368 s each on 16 vCPUs (AMD EPYC, Intel Xeon)."]}